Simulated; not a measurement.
{"formula": "Cs2AgCmI6", "space_group": "Fm-3m", "property": "Bader charges", "method": {"name": "r²SCAN+rVV10, with Bader's analysis of the density", "program": "our DFT code", "known_error": "In our tests on over 100 crystals, our DFT code's and VASP's mean charges of an element differed by 0.01 e in the median, and by about 0.3 e at most, in perchlorates, where our DFT code's match a calculation with all the electrons."}, "notes": ["A Bader charge is not an oxidation state: in a salt it's usually smaller, and in an alloy it also counts how the atoms share the space.", "Our own script averages the atoms' charges, and gives any maximum of the density on a bond between two like atoms of a non-metal or metalloid to those atoms.", "The values leave out spin–orbit coupling.", "The remaining notes are on the crystal's structure and ground state.", "Nearly all the compounds of Cm from which the hull is built are copies of like elements' compounds, so a missing competing phase is likelier than usual.", "The gap of a halide in r²SCAN+rVV10 is typically 25 to 35% too narrow, by our tests.", "With spin–orbit coupling a gap in r²SCAN+rVV10 is usually too narrow, so it needn't be nearer the real one than the gap without.", "r²SCAN+rVV10 can choose the wrong magnetic order, or give one to a crystal that really has none."], "caution": "The crystal's structure or ground state is in some doubt; see the notes after the results.", "values": {"mean_charges_e": {"Cs": 0.86, "Ag": 0.43, "Cm": 1.75, "I": -0.65}, "mean_basin_volumes_Å3": {"Cs": 44.0, "Ag": 20.0, "Cm": 21.1, "I": 51.2}}, "structure": {"cell": {"a": 12.055}, "sites": [["Cs", "8c", 0.25, 0.25, 0.25], ["Ag", "4a", 0, 0, 0], ["Cm", "4b", 0.5, 0.5, 0.5], ["I", "24e", 0.2473, 0, 0]], "relaxed_in": "r²SCAN+rVV10", "starting_structure": "a guess, made by putting other elements into another crystal's structure, with its cell estimated from like compounds, by learned potentials and a fit to DFT's volumes"}, "ground_state": {"method": "r²SCAN+rVV10", "program": "our DFT code", "energy_above_hull_meV_per_atom": 19, "magnetic_order": "antiferromagnetic"}, "notes_on_the_results": {"notes": ["The remaining notes are on the crystal's structure and ground state.", "The spins lie 8.5 Å or more apart and hardly couple, so they would be paramagnetic at all but the lowest temperatures.", "The ground state's band edges weren't searched for again with spin–orbit coupling, so its gap with that may be too wide."]}, "run_times": {"this_property": ["Our DFT code, r²SCAN+rVV10 single point with Bader charges (20 atoms, 54 k-points, spin-polarised): 46 s on 16 vCPUs (Intel Xeon)."]}}